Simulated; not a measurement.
{"material": "Fd-3m MgSc₂S₄(100) on I-42m Cu₂CdSnS₄(001)", "family": "junctions of semiconductors and insulators", "design": {"substrate": "Cu2CdSnS4", "film": "MgSc2S4", "fit": 1}, "method": "One abrupt interface between two stoichiometric slabs in vacuum, at 0 K, with the film strained to the substrate. Indices are on the axes of each space group's standard setting. Each crystal was relaxed beforehand in r²SCAN+rVV10 in VASP. The learned potential PET-MAD ranked its faces and endings, and with D3 chose the arrangement, and but for magnetic metals and some other magnets set the film's thinning and inner displacements and each slab's far face, which DFT holds as they are. r²SCAN+rVV10 in our DFT code (PAW, 480 eV, dipole correction) relaxed up to 6 Å on each side of the interface, and the same atoms of each slab alone, for up to three pairs of endings. The values are those of the pair with the highest work of separation less the cost of its two cuts, which is the potential's less what the bare slabs gain in DFT. Band edges are those of the unstrained bulk crystals in HSE06, plus any spin–orbit shift from r²SCAN in VASP, lined up by the atoms' potentials in each slab's middle, and followed to the interface along any field there.", "check_against_measurements": {"summary": "The valence offsets were compared with published measurements on 103 pairs, whatever face was measured, and the conduction offsets on 40, many of them derived from measured gaps. They were 0.91 and 0.93 eV off (root mean square). Half of the valence offsets were within 0.38 eV, but 19 missed by over 1 eV, and the worst by 3.9 eV. Sorted afterwards, those with a face that is said to be made neutral by a partly filled plane, or with a warning of a field, did no better than predicting no change, and those with a gap of over 6 eV were about 1.2 eV off. The work and the dipole are unchecked. About a fifth of the library was added after this comparison: most of its magnets, ordered alloys and semimetals, every crystal of over 24 atoms, and those with Pr, Nd or a noble gas.", "properties": {"valence offset": {"bar": "missed, with a mean error in a change of 0.92 eV, against a bar of 0.35 and 1.76 for predicting no change", "least_change_taken_as_resolved": "0.95 eV"}, "conduction offset": {"bar": "missed, with a mean error in a change of 0.70 eV, against a bar of 0.35 and 1.42 for predicting no change", "least_change_taken_as_resolved": "0.95 eV"}}}, "warnings": ["Nothing tests how far the two crystals would react in time, or whether this interface could be grown. Other faces, endings or oxygen contents can give very different values."], "caution": "Some of these results are doubtful; see the notes after them.", "substrate": {"formula": "Cu2CdSnS4", "space_group": "I-42m", "lattice_lengths_A": [5.559, 5.559, 10.857], "face": "(001)", "cells_in_the_ending": 1, "outer_planes_before_relaxing": "Cu, S₂ at 1.2 Å, CdSn at 2.7 Å (the cut goes through a plane of Cu₂, and leaves it partly filled, with Cu)", "on_the_relaxed_bare_face": "each element's outermost atom lies at a depth of 0.0 Å for Cu, 0.1 Å for S, 1.6 Å for Cd and 1.6 Å for Sn", "hse06_gap_eV": 1.07, "r2scan_rvv10_gap_without_spin_orbit_coupling_eV": 0.29, "spin_orbit_coupling_included": true, "bare_ionisation_energy_eV": 5.6, "bare_electron_affinity_eV": 4.53}, "film": {"formula": "MgSc2S4", "space_group": "Fd-3m", "lattice_lengths_A": [10.634, 10.634, 10.634], "face": "(100)", "cells_in_the_ending": 1, "outer_planes_before_relaxing": "ScS₂, Mg at 1.4 Å, Sc₂S₄ at 2.7 Å (the cut goes through a plane of Sc₂S₄, and leaves it partly filled, with ScS₂)", "on_the_relaxed_bare_face": "each element's outermost atom lies at a depth of 0.0 Å for S, 0.7 Å for Sc and 2.0 Å for Mg", "note": "The lattice lengths are the unstrained crystal's, and the bare levels the strained film's.", "hse06_gap_eV": 2.61, "r2scan_rvv10_gap_without_spin_orbit_coupling_eV": 1.96, "spin_orbit_coupling_included": false, "bare_ionisation_energy_eV": 7.79, "bare_electron_affinity_eV": 5.18}, "fit": "1 cell of MgSc₂S₄(100) on 2 of Cu₂CdSnS₄(001), with [01-1] along [110], in 61.8 Å² and 129 atoms; the film is strained by +4.5% and +4.5% in the plane and −5.6% along its normal", "values": {"valence_offset_eV": -1.71, "conduction_offset_eV": -0.17, "work_of_separation_J_per_m2": 0.65, "shortest_distance_across_A": 2.26, "interface_dipole_eV": 0.48, "alignment": "staggered (type II), with the lower conduction edge in MgSc₂S₄ and the higher valence edge in Cu₂CdSnS₄"}, "standard_errors": {}, "definitions": {"valence_offset_eV": "The film's valence edge less the substrate's.", "conduction_offset_eV": "The film's conduction edge less the substrate's.", "work_of_separation_J_per_m2": "The energy to part the interface into two relaxed slabs, with the film still strained.", "shortest_distance_across_A": "The shortest distance between an atom of the substrate and one of the film.", "interface_dipole_eV": "How far joining raises the film's levels against the substrate's, from where a common vacuum level puts them."}, "search": ["the learned potential PET-MAD, with D3's dispersion, relaxed 32 placings, and has a work of separation of 0.69 J/m² for this one", "Cu₂CdSnS₄ ends, before relaxing and in one cell of its face, in Cu, S₂ at 1.2 Å, CdSn at 2.7 Å (the cut goes through a plane of Cu₂, and leaves it partly filled, with Cu)", "MgSc₂S₄ ends, before relaxing and in one cell of its face, in ScS₂, Mg at 1.4 Å, Sc₂S₄ at 2.7 Å (the cut goes through a plane of Sc₂S₄, and leaves it partly filled, with ScS₂)"], "other_endings": [], "bonding": "shortest distance across 2.26 Å (S–Cu, the film's atom first); contacts within 1.17 times their covalent radii and 0.7 Å of both atoms' shortest: S–Cu 4.9 per nm² at 2.26–2.29 Å, Sc–S 3.2 per nm² at 2.53–2.73 Å", "structure": {"cell_A": [[5.559, 5.559, 0.0], [-5.559, 5.559, 0.0], [0.0, 0.0, 57.6]], "symbols": "Cu S S Cd Sn S S Cu Cu S S Cd Sn S S Cu Cu S S Cd Sn S S Cu Cu S S Cd Sn S S Cu Cu S S Cd Sn S S Cu Cu S S Cd Sn S S Cu Cu S S Cd Sn S S Cu Cu S S Cd Sn S S Cu Cu S S Cd Sn S S Cu Cu S S Cd Sn S S Cu S Sc S Mg S S Sc Sc S S Mg S S Sc Sc S S Mg S S Sc Sc S S Mg S S Sc Sc S S Mg S S Sc Sc S S Mg S S Sc Sc S S Mg S Sc S", "substrate_atoms": 80, "positions_from_the_learned_potential_A": [[0.0, 8.34, 6.83], [-1.55, 6.9, 6.91], [1.57, 4.21, 6.91], [-5.56, 5.56, 8.41], [-2.78, 8.34, 8.44], [-4.12, 6.99, 9.97], [-1.43, 9.68, 9.97], [2.78, 5.55, 11.14], [0.0, 8.33, 11.14], [1.34, 4.22, 12.34], [-1.34, 6.9, 12.34], [2.78, 2.78, 13.86], [5.56, 5.56, 13.86], [4.22, 4.22, 15.38], [1.34, 1.34, 15.38], [-0.0, 8.34, 16.57], [2.78, 5.56, 16.57], [-1.44, 7.0, 17.77], [1.44, 4.12, 17.77], [-0.0, 11.12, 19.29], [2.78, 2.78, 19.29], [1.44, 1.44, 20.81], [4.12, 4.12, 20.81], [2.78, 5.56, 22.0], [-0.0, 8.34, 22.0], [1.34, 4.22, 23.2], [-1.34, 6.9, 23.2], [-2.78, 8.34, 24.72], [5.56, 5.56, 24.72], [4.22, 4.22, 26.24], [1.34, 1.34, 26.24], [-0.04, 8.3, 27.43], [2.79, 5.57, 27.45], [-1.41, 6.93, 28.62], [1.38, 4.22, 28.65], [-0.07, 11.04, 30.07], [2.66, 2.68, 30.03], [-4.17, 6.88, 31.56], [-1.29, 9.31, 31.45], [0.12, 3.02, 32.04], [0.0, 2.79, 6.83], [4.01, 6.9, 6.91], [-3.99, 4.21, 6.91], [0.0, 5.56, 8.41], [-2.78, 2.78, 8.44], [1.44, 6.99, 9.97], [-1.43, 4.12, 9.97], [-2.77, 5.55, 11.14], [0.0, 2.77, 11.14], [-4.22, 4.22, 12.34], [-1.34, 1.34, 12.34], [2.78, 8.34, 13.86], [-0.0, 5.56, 13.86], [-1.34, 4.22, 15.38], [1.34, 6.9, 15.38], [-0.0, 2.78, 16.57], [-2.78, 5.56, 16.57], [-1.44, 1.44, 17.77], [-4.12, 4.12, 17.77], [-0.0, 5.56, 19.29], [2.78, 8.34, 19.29], [1.44, 7.0, 20.81], [-1.44, 4.12, 20.81], [-2.78, 5.56, 22.0], [-0.0, 2.78, 22.0], [-4.22, 4.22, 23.2], [-1.34, 1.34, 23.2], [2.78, 8.34, 24.72], [-0.0, 5.56, 24.72], [-1.34, 4.22, 26.24], [1.34, 6.9, 26.24], [0.03, 2.81, 27.44], [-2.79, 5.54, 27.43], [-1.44, 1.48, 28.61], [1.42, 9.64, 28.56], [0.09, 5.7, 30.36], [-2.71, 2.9, 30.14], [1.82, 7.0, 31.84], [-1.58, 4.33, 31.69], [0.98, 8.35, 33.44], [0.84, 8.46, 50.77], [-0.15, 10.39, 50.0], [0.53, 1.43, 50.68], [1.23, 7.33, 48.74], [-2.27, 7.76, 48.25], [-4.85, 5.2, 47.73], [0.68, 2.27, 48.41], [-2.21, 5.19, 48.07], [-2.03, 2.6, 48.27], [0.37, 5.01, 48.36], [-0.98, 9.15, 46.71], [-1.98, 4.98, 45.62], [0.49, 2.51, 45.74], [0.62, 5.06, 45.78], [-2.08, 2.36, 45.77], [3.19, 5.32, 45.79], [0.79, 7.69, 45.88], [-3.58, 6.52, 44.53], [3.22, 7.77, 43.23], [0.74, 5.27, 43.23], [0.59, 7.91, 43.27], [3.37, 5.13, 43.27], [-2.04, 8.05, 43.31], [0.44, 10.55, 43.31], [-0.8, 3.74, 42.02], [3.51, 4.98, 40.72], [0.45, 8.06, 40.72], [-4.97, 5.13, 40.77], [-2.19, 7.91, 40.76], [-2.33, 5.28, 40.8], [0.73, 2.2, 40.8], [1.98, 6.52, 39.51], [-2.33, 7.79, 38.18], [-4.78, 5.26, 38.1], [0.59, 2.42, 38.3], [-2.1, 5.2, 38.28], [-2.04, 2.58, 38.52], [0.47, 4.99, 38.32], [-0.77, 9.23, 36.8], [-1.98, 4.9, 35.73], [0.23, 2.46, 35.84], [0.68, 5.07, 35.71], [-2.32, 2.37, 36.11], [3.24, 5.41, 35.9], [0.75, 7.64, 35.65], [-4.16, 5.93, 35.59], [1.27, 4.33, 33.46], [3.43, 5.27, 33.28], [0.29, 10.45, 33.79]], "relaxed_positions_A": [[0.0, 8.34, 6.83], [-1.55, 6.9, 6.91], [1.57, 4.21, 6.91], [-5.56, 5.56, 8.41], [-2.78, 8.34, 8.44], [-4.12, 6.99, 9.97], [-1.43, 9.68, 9.97], [2.78, 5.55, 11.14], [0.0, 8.33, 11.14], [1.34, 4.22, 12.34], [-1.34, 6.9, 12.34], [2.78, 2.78, 13.86], [5.56, 5.56, 13.86], [4.22, 4.22, 15.38], [1.34, 1.34, 15.38], [0.0, 8.34, 16.57], [2.78, 5.56, 16.57], [-1.44, 7.0, 17.77], [1.44, 4.12, 17.77], [0.0, 11.12, 19.29], [2.78, 2.78, 19.29], [1.44, 1.44, 20.81], [4.12, 4.12, 20.81], [2.78, 5.56, 22.0], [0.0, 8.34, 22.0], [1.34, 4.22, 23.2], [-1.34, 6.9, 23.2], [-2.78, 8.34, 24.72], [5.56, 5.56, 24.72], [4.22, 4.22, 26.24], [1.34, 1.34, 26.24], [-0.05, 8.29, 27.41], [2.79, 5.57, 27.43], [-1.42, 6.93, 28.64], [1.38, 4.22, 28.65], [-0.05, 11.04, 30.05], [2.64, 2.68, 30.04], [-4.19, 6.87, 31.59], [-1.31, 9.33, 31.44], [0.09, 3.02, 32.05], [0.0, 2.79, 6.83], [4.01, 6.9, 6.91], [-3.99, 4.21, 6.91], [0.0, 5.56, 8.41], [-2.78, 2.78, 8.44], [1.44, 6.99, 9.97], [-1.43, 4.12, 9.97], [-2.77, 5.55, 11.14], [0.0, 2.77, 11.14], [-4.22, 4.22, 12.34], [-1.34, 1.34, 12.34], [2.78, 8.34, 13.86], [0.0, 5.56, 13.86], [-1.34, 4.22, 15.38], [1.34, 6.9, 15.38], [0.0, 2.78, 16.57], [-2.78, 5.56, 16.57], [-1.44, 1.44, 17.77], [-4.12, 4.12, 17.77], [0.0, 5.56, 19.29], [2.78, 8.34, 19.29], [1.44, 7.0, 20.81], [-1.44, 4.12, 20.81], [-2.78, 5.56, 22.0], [0.0, 2.78, 22.0], [-4.22, 4.22, 23.2], [-1.34, 1.34, 23.2], [2.78, 8.34, 24.72], [0.0, 5.56, 24.72], [-1.34, 4.22, 26.24], [1.34, 6.9, 26.24], [0.02, 2.81, 27.44], [-2.79, 5.54, 27.43], [-1.44, 1.47, 28.62], [1.43, 9.62, 28.56], [0.07, 5.69, 30.35], [-2.7, 2.9, 30.15], [1.81, 6.99, 31.85], [-1.61, 4.35, 31.72], [1.07, 8.21, 33.56], [0.87, 8.48, 50.78], [-0.12, 10.41, 50.01], [0.57, 1.45, 50.69], [1.26, 7.35, 48.75], [-2.24, 7.78, 48.26], [-4.82, 5.22, 47.74], [0.71, 2.29, 48.42], [-2.18, 5.21, 48.07], [-1.99, 2.62, 48.27], [0.4, 5.03, 48.37], [-0.94, 9.17, 46.71], [-1.95, 5.0, 45.63], [0.52, 2.53, 45.75], [0.65, 5.08, 45.79], [-2.05, 2.38, 45.78], [3.22, 5.34, 45.8], [0.83, 7.71, 45.88], [-3.54, 6.54, 44.54], [3.25, 7.79, 43.24], [0.78, 5.29, 43.24], [0.62, 7.93, 43.28], [3.41, 5.15, 43.28], [-2.01, 8.07, 43.32], [0.47, 10.57, 43.32], [-0.77, 3.76, 42.03], [3.54, 5.0, 40.73], [0.49, 8.08, 40.73], [-4.93, 5.15, 40.77], [-2.16, 7.93, 40.77], [-2.29, 5.3, 40.81], [0.76, 2.22, 40.81], [2.01, 6.54, 39.52], [-2.28, 7.83, 38.18], [-4.74, 5.29, 38.12], [0.64, 2.42, 38.31], [-2.07, 5.24, 38.28], [-2.01, 2.61, 38.53], [0.51, 4.99, 38.35], [-0.72, 9.32, 36.7], [-1.95, 4.93, 35.74], [0.25, 2.45, 35.86], [0.71, 5.06, 35.72], [-2.29, 2.39, 36.12], [3.23, 5.45, 35.92], [0.77, 7.61, 35.75], [-4.11, 5.97, 35.5], [1.29, 4.28, 33.49], [3.41, 5.29, 33.28], [0.22, 10.29, 33.94]], "largest_force_eV_per_A": 0.035}, "notes_on_the_results": {"known_limit": "Our DFT code often warns that a k-mesh, which is shifted off Γ, lacks the crystal's symmetry. For 107 bulk crystals with that warning, the HSE06 gaps were within 0.1 eV of VASP's. Its effect on the slabs is untested. ", "warnings": ["Cu₂CdSnS₄'s bare levels, and so the dipole, are those of its partly filled plane, and may be far from a real surface's. So may the line-up, where the crystals hardly bond.", "MgSc₂S₄'s bare levels, and so the dipole, are those of its partly filled plane, and may be far from a real surface's. So may the line-up, where the crystals hardly bond.", "The joined cell has rearranged, moving an atom of Cu in Cu₂CdSnS₄ by 1.3 Å and an atom of Mg in MgSc₂S₄ by 1.3 Å, and another search could end elsewhere.", "The crystals have begun to react or mix, and the values include that. These atoms have lost at least half of their shortest bonds to their own crystal, and are bonded to the other: 1 Cu of Cu₂CdSnS₄ (from S to S).", "Alone, the slab of MgSc₂S₄ has rearranged, moving an atom of Mg by 1.3 Å, much as in the joined cell. Its bare levels are that slab's, and the work is measured against it.", "In the joined cell, through much of the slab of MgSc₂S₄, some distances between neighbours have changed by about 0.4 Å beyond any strain, so it may no longer have the structure that is named."]}, "run_times": ["structure search with the learned potential PET-MAD and D3 (129 atoms): 235 s on 16 vCPUs (AMD EPYC).", "r²SCAN+rVV10 potentials and edges of a bulk crystal in our DFT code, 2 runs (8 to 14 atoms): 5 to 10 s each on 16 vCPUs (AMD EPYC).", "HSE06 band edges of a bulk crystal in our DFT code, 2 runs (8 to 14 atoms): 10 to 12 s each on 16 vCPUs (AMD EPYC).", "r²SCAN+rVV10 relaxation of a slab in our DFT code, 3 runs (49 to 129 atoms): 45 to 716 s each on 16 vCPUs (Intel Xeon).", "r²SCAN+rVV10 single point of a slab in our DFT code, 3 runs (49 to 129 atoms): 37 to 332 s each on 16 vCPUs (AMD EPYC, Intel Xeon)."]}